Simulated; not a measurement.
{"series": "A film of polar (Pca2₁) Hf₀.₅Zr₀.₅O₂ (001), 8 cation planes thick, at the polar bulk's lattice, between two like electrodes, polarised upwards, with one O vacancy in the outermost layer at the bottom face", "what_changes": "both electrodes", "about": "These values are gathered from the members' own records, and the series may have further members that aren't given here. A pair of members is compared in the methods that have both. The methods disagree on it if two put it in opposite orders, each by more than any stated margin, and it's otherwise too close to tell if one is within that margin. Signs are counted likewise. A percentage is null where the mean size is within the margin. Agreement between methods doesn't show that they're right.", "quantities": [{"quantity": "the energy to make the defect, in eV, against half of O₂", "methods_and_checks": ["Each is a shorted, periodic stack at 0 K, relaxed in r²SCAN+rVV10 in VASP from one domain, with interfaces that the learned potential PET-MAD proposed. The other methods are single points on that structure. The electrodes are strained onto the film, by amounts and in cells that can differ between members. An alloy is one ordered arrangement. A stack with an electrode of pure Fe, Co or Ni has collinear spin, and any other has no spin, even if it's magnetic. A defect can trade electrons with the electrodes, and a charged one is then a sheet of charge, which can cost more than a dilute one would. These energies have no measured values to be checked against. Faces of nearly the same energy can have very different barriers, and the search can miss a lower one. Between HfO₂, Hf₀.₅Zr₀.₅O₂ and ZrO₂ on one electrode, beyond the usual shift between those films, 30% of the barriers differed by over 0.25 eV (14% of their mean), and the worst by 2.5 eV, which can reverse the change on switching. So such a difference may come from the face that was found, and not from the film or electrode."], "members": [{"member": "Co-ended CoSi₂(001)", "note": "There is one in 53 Å², and the emptied site is -1.3 Å above the bottom cation plane. Its cell has 53 Å², with an electrode strained by up to 5%.", "r²SCAN+rVV10": 4.49, "PBEsol": 4.0, "LDA": 4.35, "RPBE": 3.84}, {"member": "CoAl(110)", "note": "There is one in 79 Å², and the emptied site is -1.2 Å above the bottom cation plane. Its cell has 79 Å², with an electrode strained by up to 7%. It has doubts on a distorted electrode and spin.", "r²SCAN+rVV10": 4.17, "PBEsol": 3.87, "LDA": 4.28, "RPBE": 3.5}, {"member": "Ir(110)", "note": "There is one in 79 Å², and the emptied site is -1.5 Å above the bottom cation plane. Its cell has 79 Å², with an electrode strained by up to 4%.", "r²SCAN+rVV10": 3.41, "PBEsol": 3.16, "LDA": 3.61, "RPBE": 2.61}, {"member": "IrAl(110)", "note": "There is one in 79 Å², and the emptied site is -1.3 Å above the bottom cation plane. Its cell has 79 Å², with an electrode strained by up to 3%.", "r²SCAN+rVV10": 3.46, "PBEsol": 3.12, "LDA": 3.58, "RPBE": 2.64}, {"member": "Mo(110)", "note": "There is one in 79 Å², and the emptied site is -1.1 Å above the bottom cation plane. Its cell has 79 Å², with an electrode strained by up to 3%.", "r²SCAN+rVV10": 4.54, "PBEsol": 4.2, "LDA": 4.65, "RPBE": 3.72}, {"member": "O-ended IrO₂(100)", "note": "There is one in 79 Å², and the emptied site is 1.0 Å above the bottom cation plane. Its cell has 79 Å², with an electrode strained by up to 5%. It has doubts on a distorted electrode, large moves of the atoms near its defect and a change in the film itself.", "r²SCAN+rVV10": 2.28, "PBEsol": 2.47, "LDA": 2.95, "RPBE": 1.8}, {"member": "O-ended RuO₂(100)", "note": "There is one in 79 Å², and the emptied site is -1.5 Å above the bottom cation plane. Its cell has 79 Å², with an electrode strained by up to 4%. It has doubts on spin.", "r²SCAN+rVV10": 1.82, "PBEsol": 1.88, "LDA": 2.36, "RPBE": 1.16}, {"member": "Pt(110)", "note": "There is one in 79 Å², and the emptied site is -1.3 Å above the bottom cation plane. Its cell has 79 Å², with an electrode strained by up to 6%. It has doubts on a distorted electrode.", "r²SCAN+rVV10": 2.66, "PBEsol": 2.49, "LDA": 2.93, "RPBE": 1.89}, {"member": "Rh(110)", "note": "There is one in 79 Å², and the emptied site is -1.1 Å above the bottom cation plane. Its cell has 79 Å², with an electrode strained by up to 2%.", "r²SCAN+rVV10": 3.6, "PBEsol": 3.29, "LDA": 3.6, "RPBE": 3.2}, {"member": "RhAl(110)", "note": "There is one in 79 Å², and the emptied site is -1.7 Å above the bottom cation plane. Its cell has 79 Å², with an electrode strained by up to 4%.", "r²SCAN+rVV10": 3.6, "PBEsol": 3.19, "LDA": 3.62, "RPBE": 2.85}, {"member": "Ru(0001)", "note": "There is one in 79 Å², and the emptied site is -1.3 Å above the bottom cation plane. Its cell has 79 Å², with an electrode strained by up to 6%.", "r²SCAN+rVV10": 3.55, "PBEsol": 3.31, "LDA": 3.72, "RPBE": 2.92}, {"member": "RuAl(110)", "note": "There is one in 79 Å², and the emptied site is -1.2 Å above the bottom cation plane. Its cell has 79 Å², with an electrode strained by up to 3%.", "r²SCAN+rVV10": 3.94, "PBEsol": 3.64, "LDA": 4.06, "RPBE": 3.18}, {"member": "Si-ended MoSi₂(001)", "note": "There is one in 53 Å², and the emptied site is -1.7 Å above the bottom cation plane. Its cell has 53 Å², with an electrode strained by up to 4%. It has doubts on a distorted electrode.", "r²SCAN+rVV10": 4.24, "PBEsol": 3.94, "LDA": 4.41, "RPBE": 3.39}, {"member": "Ta-ended TaN(111)", "note": "There is one in 79 Å², and the emptied site is -1.5 Å above the bottom cation plane. Its cell has 79 Å², with an electrode strained by up to 3%. It has doubts on a distorted electrode and a change in the film itself.", "r²SCAN+rVV10": 5.1, "PBEsol": 4.7, "LDA": 5.19, "RPBE": 4.15}, {"member": "Ti-ended TiN(111)", "note": "There is one in 79 Å², and the emptied site is -1.5 Å above the bottom cation plane. Its cell has 79 Å², with an electrode strained by up to 1%.", "r²SCAN+rVV10": 5.66, "PBEsol": 5.24, "LDA": 5.76, "RPBE": 4.64}], "agreement": {"margin": 0.05, "all methods": {"on_each_member's_sign": {"agree": 15, "disagree": 0}, "on_each_pair's_order": {"agree": 92, "disagree": 4, "too_close_to_tell": 9}}, "PBEsol against r²SCAN+rVV10": {"on_each_member's_sign": {"agree": 15, "disagree": 0}, "on_each_pair's_order": {"agree": 98, "disagree": 0, "too_close_to_tell": 7}, "mean_difference": -0.268, "mean_absolute_difference_as_percent_of_the_mean_size": 8.0, "mean_absolute_difference_in_changes_between_members_as_percent_of_their_mean_size": 16.0}, "LDA against r²SCAN+rVV10": {"on_each_member's_sign": {"agree": 15, "disagree": 0}, "on_each_pair's_order": {"agree": 94, "disagree": 1, "too_close_to_tell": 10}, "mean_difference": 0.17, "mean_absolute_difference_as_percent_of_the_mean_size": 5.0, "mean_absolute_difference_in_changes_between_members_as_percent_of_their_mean_size": 17.8}, "RPBE against r²SCAN+rVV10": {"on_each_member's_sign": {"agree": 15, "disagree": 0}, "on_each_pair's_order": {"agree": 98, "disagree": 1, "too_close_to_tell": 6}, "mean_difference": -0.735, "mean_absolute_difference_as_percent_of_the_mean_size": 19.5, "mean_absolute_difference_in_changes_between_members_as_percent_of_their_mean_size": 15.8}}}]}